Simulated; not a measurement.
{"formula": "Zr2Pd9Ge", "space_group": "P4/mmm", "property": "orbital make-up of the electronic states", "method": {"name": "r²SCAN, with Löwdin's projections of the states", "program": "our DFT code", "known_error": "In our tests on 61 crystals, our DFT code and VASP agreed within 0.05 eV on a centre and 1 point on a share nine times in ten, but another choice of orbitals often changes a share by 10 to 60% of itself, and typically moves a centre by 0.1 eV, or by 0.3 for an early metal's d and 0.7 for a metal's p."}, "notes": ["Our DFT code projects the states on free atoms' orbitals, made orthogonal by Löwdin's method, and our own script averages over energy, so counts and shares are approximate.", "A shell's centre is the mean energy of the middle 80% of its filled states, over all its element's atoms, and its marks are the means around their 10% and 90% points. Its count includes its share of the bonds, so a formally empty shell has one too.", "Energies are from the Fermi level, and states are counted down to −12 eV, or −17 for Zr 4d, Ge 4s and Ge 4p. A shell may have gaps between its marks, so its centre is a mean and needn't be a level. Weight in a distant band can pull a mark far out, and the centre too.", "Densities of states are of both spins, and are converged to about 5%, except beside narrow peaks and in dips. Those at the Fermi level are averaged over about 0.1 eV, so beside a steep edge they take in its tail.", "The rest of the states lies in shells that aren't named, such as most elements' outer s, or in no orbital, as between the atoms. Most metals' empty p shells aren't projected on, so their neighbours' counts and shares take in part of that weight."], "values": {"filled_shells": {"Zr 4d": {"electrons_per_atom": 2.8, "centre_eV": -3.52, "lower_mark_eV": -5.5, "upper_mark_eV": -1.0}, "Pd 4d": {"electrons_per_atom": 9.3, "centre_eV": -3.43, "lower_mark_eV": -5.3, "upper_mark_eV": -1.5}, "Ge 4s": {"electrons_per_atom": 1.5, "centre_eV": -8.88, "lower_mark_eV": -10.6, "upper_mark_eV": -1.9}, "Ge 4p": {"electrons_per_atom": 2.6, "centre_eV": -4.56, "lower_mark_eV": -6.2, "upper_mark_eV": -1.1}}, "states_at_the_fermi_level_per_eV_per_atom": 0.2, "mean_states_per_eV_per_atom_in_ranges_from_the_fermi_level": {"−1.5 to 0 eV": 0.56, "−0.3 to 0 eV": 0.16, "0 to 0.3 eV": 0.21, "0 to 1.5 eV": 0.67}, "shares_at_the_fermi_level_percent": {"Pd 4d": 31, "Ge 4p": 24, "Zr 4d": 19, "Ge 4s": 1, "the rest": 25}, "states_at_the_fermi_level_per_eV_per_atom_of_its_element": {"Zr 4d": 0.23, "Pd 4d": 0.082, "Ge 4s": 0.019, "Ge 4p": 0.55}}, "structure": {"cell": {"a": 3.973, "c": 11.852}, "sites": [["Zr", "2g", 0, 0, 0.3299], ["Pd", "1c", 0.5, 0.5, 0], ["Pd", "2e", 0, 0.5, 0.5], ["Pd", "2h", 0.5, 0.5, 0.3306], ["Pd", "4i", 0, 0.5, 0.1627], ["Ge", "1a", 0, 0, 0]], "relaxed_in": "r²SCAN", "starting_structure": "a guess, made by putting other elements into a known structure and scaling its cell"}, "ground_state": {"method": "r²SCAN", "program": "our DFT code", "energy_above_hull_meV_per_atom": 34, "magnetic_order": "none"}, "notes_on_the_results": {"notes": ["Within 1.5 eV of the Fermi level the density of states, per eV and atom and averaged over about 0.1 eV, is highest (1.48) at +1.20 eV. Within 1.5 eV of the Fermi level it is lowest (0.14) at −0.35 eV."]}, "run_times": {"this_property": ["Our DFT code, r²SCAN single point with density of states (12 atoms, 243 k-points, 1,734-point k-mesh for the density of states): 16 s on 16 vCPUs (AMD EPYC)."]}}